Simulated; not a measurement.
{"series": "Slip in fluorite-type CoSi2", "what_changes": "the fault or slip", "about": "These values are gathered from the members' own records, and the series may have further members that aren't given here. A pair of members is compared in the methods that have both. The methods disagree on it if two put it in opposite orders, each by more than any stated margin, and it's otherwise too close to tell if one is within that margin. Signs are counted likewise. A percentage is null where the mean size is within the margin. Agreement between methods doesn't show that they're right.", "quantities": [{"quantity": "the highest energy on the straight path, in mJ/m²", "methods_and_checks": ["r²SCAN relaxed a member in the DFT code, with plane waves and PAW, and any other functional is a single point on that structure, scaled to its own volume but for HSE06 and TASK. The energy of slip hasn't been checked against measurements."], "members": [{"member": "slip by 1/2[1 -1 0] on (1 1 0)", "r2SCAN": 1865.0, "PBEsol": 1800.0, "RPBE": 1547.0, "LDA": 1940.0}, {"member": "slip by 1/2[1 -1 0] on (1 1 1)", "r2SCAN": 1914.0, "PBEsol": 1857.0, "RPBE": 1605.0, "LDA": 1967.0}, {"member": "slip by 1/2[1 -1 0] on (1 1 1), between its closer planes", "note": "r²SCAN gave atoms moments of up to 0.37 μB, though the host isn't a magnet. It tends to overstate metals' magnetism.", "r2SCAN": 3176.0, "PBEsol": 3174.0, "RPBE": 2689.0, "LDA": 3275.0}, {"member": "slip by 1/2[1 1 0] on (0 0 1)", "r2SCAN": 3174.0, "PBEsol": 3081.0, "RPBE": 2662.0, "LDA": 3192.0}, {"member": "slip by [1 0 0] on (0 0 1)", "r2SCAN": 2098.0, "PBEsol": 2000.0, "RPBE": 1750.0, "LDA": 2066.0}], "agreement": {"margin": 5.0, "all methods": {"on_each_member's_sign": {"agree": 5, "disagree": 0}, "on_each_pair's_order": {"agree": 9, "disagree": 0, "too_close_to_tell": 1}}, "PBEsol against r2SCAN": {"on_each_member's_sign": {"agree": 5, "disagree": 0}, "on_each_pair's_order": {"agree": 9, "disagree": 0, "too_close_to_tell": 1}, "mean_difference": -63.0, "mean_absolute_difference_as_percent_of_the_mean_size": 2.6, "mean_absolute_difference_in_changes_between_members_as_percent_of_their_mean_size": 5.9}, "RPBE against r2SCAN": {"on_each_member's_sign": {"agree": 5, "disagree": 0}, "on_each_pair's_order": {"agree": 9, "disagree": 0, "too_close_to_tell": 1}, "mean_difference": -395.0, "mean_absolute_difference_as_percent_of_the_mean_size": 16.1, "mean_absolute_difference_in_changes_between_members_as_percent_of_their_mean_size": 14.8}, "LDA against r2SCAN": {"on_each_member's_sign": {"agree": 5, "disagree": 0}, "on_each_pair's_order": {"agree": 9, "disagree": 0, "too_close_to_tell": 1}, "mean_difference": 42.6, "mean_absolute_difference_as_percent_of_the_mean_size": 2.3, "mean_absolute_difference_in_changes_between_members_as_percent_of_their_mean_size": 8.2}}}, {"quantity": "the highest energy on the path that relaxes sideways, in mJ/m²", "methods_and_checks": ["r²SCAN relaxed a member in the DFT code, with plane waves and PAW, and any other functional is a single point on that structure, scaled to its own volume but for HSE06 and TASK. The energy of slip hasn't been checked against measurements."], "members": [{"member": "slip by 1/2[1 -1 0] on (1 1 0)", "r2SCAN": 1248.0, "PBEsol": 1183.0, "RPBE": 1060.0, "LDA": 1269.0}, {"member": "slip by 1/2[1 -1 0] on (1 1 1)", "r2SCAN": 1620.0, "PBEsol": 1419.0, "RPBE": 1318.0, "LDA": 1539.0}, {"member": "slip by 1/2[1 -1 0] on (1 1 1), between its closer planes", "note": "r²SCAN gave atoms moments of up to 0.37 μB, though the host isn't a magnet. It tends to overstate metals' magnetism.", "r2SCAN": 2476.0, "PBEsol": 2428.0, "RPBE": 2095.0, "LDA": 2534.0}, {"member": "slip by [1 0 0] on (0 0 1)", "r2SCAN": 2030.0, "PBEsol": 1921.0, "RPBE": 1680.0, "LDA": 1987.0}], "agreement": {"margin": 5.0, "all methods": {"on_each_member's_sign": {"agree": 4, "disagree": 0}, "on_each_pair's_order": {"agree": 6, "disagree": 0}}, "PBEsol against r2SCAN": {"on_each_member's_sign": {"agree": 4, "disagree": 0}, "on_each_pair's_order": {"agree": 6, "disagree": 0}, "mean_difference": -106.0, "mean_absolute_difference_as_percent_of_the_mean_size": 5.7, "mean_absolute_difference_in_changes_between_members_as_percent_of_their_mean_size": 12.3}, "RPBE against r2SCAN": {"on_each_member's_sign": {"agree": 4, "disagree": 0}, "on_each_pair's_order": {"agree": 6, "disagree": 0}, "mean_difference": -305.0, "mean_absolute_difference_as_percent_of_the_mean_size": 16.6, "mean_absolute_difference_in_changes_between_members_as_percent_of_their_mean_size": 15.3}, "LDA against r2SCAN": {"on_each_member's_sign": {"agree": 4, "disagree": 0}, "on_each_pair's_order": {"agree": 6, "disagree": 0}, "mean_difference": -11.2, "mean_absolute_difference_as_percent_of_the_mean_size": 2.8, "mean_absolute_difference_in_changes_between_members_as_percent_of_their_mean_size": 11.7}}}]}